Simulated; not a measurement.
{"series": "Pairs of Be on a site of B with a defect on a site of B in zinc-blende BN, at the charge 0", "what_changes": "the partner", "about": "These values are gathered from the members' own records, and the series may have further members that aren't given here. A pair of members is compared in the methods that have both. The methods disagree on it if two put it in opposite orders, each by more than any stated margin, and it's otherwise too close to tell if one is within that margin. Signs are counted likewise. A percentage is null where the mean size is within the margin. Agreement between methods doesn't show that they're right.", "quantities": [{"quantity": "the relaxation volume, in Å³", "methods_and_checks": ["Plane-wave PAW DFT, from supercells' stresses, with each method on its own lattice. Against measurements, and as a share of their mean size, HSE06 missed the volumes of 12 dopants in Si, Ge, GaAs and diamond by 20% on average, the pressure shifts of 16 levels in Si, Ge, GaAs and InP by 19%, and the traceless dipoles of 6 defects in Si and diamond by 26%, with every clear sign right. Most of those levels' shifts are largely the band's own. No other host was checked, and so no oxide or nitride."], "members": [{"member": "Be on a site of B", "HSE06": 5.4, "DD-r²SCAN": 5.5, "HSEsol": 5.2}, {"member": "C on a site of B", "HSE06": 1.0, "DD-r²SCAN": 1.0, "r²SCAN": 1.1}, {"member": "Mg on a site of B", "HSE06": 12.2, "DD-r²SCAN": 12.2, "r²SCAN": 12.4}, {"member": "Si on a site of B", "HSE06": 9.0, "DD-r²SCAN": 9.0, "r²SCAN": 9.1}, {"member": "a vacancy of B", "HSE06": 4.8, "DD-r²SCAN": 5.0, "r²SCAN": 4.4}], "agreement": {"margin": 0.7, "all methods": {"on_each_member's_sign": {"agree": 5, "disagree": 0}, "on_each_pair's_order": {"agree": 9, "disagree": 0, "too_close_to_tell": 1}}, "DD-r²SCAN against HSE06": {"on_each_member's_sign": {"agree": 5, "disagree": 0}, "on_each_pair's_order": {"agree": 9, "disagree": 0, "too_close_to_tell": 1}, "mean_difference": 0.06, "mean_absolute_difference_as_percent_of_the_mean_size": 0.9, "mean_absolute_difference_in_changes_between_members_as_percent_of_their_mean_size": 1.9}, "r²SCAN against HSE06": {"on_each_member's_sign": {"agree": 4, "disagree": 0}, "on_each_pair's_order": {"agree": 6, "disagree": 0}, "mean_difference": 0.0, "mean_absolute_difference_as_percent_of_the_mean_size": 3.0, "mean_absolute_difference_in_changes_between_members_as_percent_of_their_mean_size": 4.8}}}]}